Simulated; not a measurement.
{"subject": "Diffusion of H as an interstitial along the coincidence interface of tetragonal MoSi2(110) with bcc Ta(110)", "series": ["Interstitials diffusing along the coincidence interface of tetragonal MoSi2(110) with bcc Ta(110), in which the moving element changes", "Diffusion of H as an interstitial along interfaces of MoSi2 (C11b), in which the liner or cap changes"], "method": "Plane-wave PAW r²SCAN, at a cutoff of 510 eV, with no spin–orbit coupling, zero-point energy, tunnelling or entropy. The periodic cell has 164 sites and one defect, 9.1 Å from its images. Its size is fixed, as are the atoms at its second interface, 13.6 Å away through the MoSi2 and 9.5 Å on the other side. The perfect crystal's cell has 81 sites, and meshes that are about as dense. The perfect crystal's lowest form was also relaxed in r²SCAN in a cell of 432 sites. That changes its lowest energy by -0.05 eV in r²SCAN, -0.05 eV in PBEsol and -0.05 eV in RPBE, and the segregation energies count from there. The perfect crystal's barriers are still the smaller cell's. A learned potential proposed the defect's forms and the hops between them, some of several atoms at once, from 4.5 Å into the MoSi2, where heights are negative, to 1.0 Å beyond the interface. The guest wasn't tried on the sites of the Ta or inside that, where it may lie lower. An optimiser of ours then relaxed on r²SCAN's forces the forms that might be lowest, and the forms and saddles of the lowest routes, aiming at 0.03 eV/Å, on 4 k-points and with a Gaussian smearing of 0.25 eV. Those runs had no spin. Hops in which atoms pass from site to site in a ring round the cell, or that take an antisite about half its width from the rest of the defect, were left out. Each relaxed hop was traced from end to end, in steps that move no atom by more than about 0.7 Å, so a short one may have no points but its ends and its top. No frequencies were calculated. Each energy is a single point on 22 k-points, with a search for lower electronic states, extrapolated from a smearing of 0.15 eV. There the program solves a few k-points and interpolates to the rest, and the search's trials take a coarser mesh. The other methods are such single points on r²SCAN's deciding structures, on 22 k-points, scaled to their own volume of MoSi2: PBEsol (480 eV, lengths × 0.9978) and RPBE (480 eV, lengths × 1.0101). Lengths, charges and moments are r²SCAN's. A route is a chain of hops that carries H on without end, at least partly along the named direction, and its migration barrier is its highest point over that defect's lowest form. Each migration barrier counts from the lowest state in its own cell, so where the interface binds the mover it can have a higher one than the crystal and still carry more.", "known_errors": "In random cases without a gap, a second search, twice as hard and on another potential, changed the easiest direction's value by 0.03 eV on average (2% of the mean value), and by over 0.1 eV in 4 of 32, and the other direction's by 0.02 eV on average (1% of the mean value), and by over 0.1 eV in 3 of 32. In tests, mostly of metals' grain boundaries, a new search in a cell of about twice the area changed the easiest direction's value by 0.15 eV on average (8% of the mean value), and by over 0.1 eV in 7 of 12, and the other direction's by 0.13 eV on average (6% of the mean value), and by over 0.1 eV in 3 of 11. One ordered boundary or interface at 0 K isn't a real one, which is more disordered and has many routes. In MoSi2 and WSi2 a defect's energy can converge slowly with the cell's size. So a weak binding's sign may differ at a lower coverage. ", "lab_check": "This sort missed its lab check, of activation energies along wires' interfaces. Differences between liners or caps were off by 0.39 eV, or 128% of their measured size. Real liners and caps are often amorphous, and ours are crystals.", "clean_interface": {"method": "r²SCAN", "surface_cells_of_wire_and_partner": [3, 7], "angle_between_their_shortest_lattice_vectors_deg": 24.7, "wire_strain_percent": 0, "partner_principal_strains_percent": [1.4, -3.1], "wire_thickness_A": 13.6, "partner_thickness_A": 9.4, "wire_atoms_in_a_full_layer": 18, "wire_atoms_added_at_the_interface": 0, "wires_outer_layers": [{"atoms": 18, "spacing_from_the_partners_first_layer_A": 2.33}], "pairs_across_the_interface": {"Mo-Ta": {"shortest_A": 2.72, "within_3.89_A": {"pairs_per_nm2": 18.8, "mean_A": 3.07}}, "Si-Ta": {"shortest_A": 2.63, "within_3.37_A": {"pairs_per_nm2": 26.4, "mean_A": 2.77}}}, "work_of_separation_J_m2": 4.39, "work_of_parting_one_layer_within_the_wire_J_m2": 3.89, "found_by": "learned potentials' searches over translations and the number of the wire's formula units, with the lowest forms relaxed in r²SCAN. The orientation and termination were chosen, and the interface was kept sharp."}, "in_the_perfect_crystal": [{"defect": "H as an interstitial", "searched": {"PET-MAD": {"starts": 34, "forms": 4, "paths": 106}, "r²SCAN": {"forms": 1, "paths": 2, "further_tops_looked_at": 9}}, "forms": [{"form": "A", "H": {"neighbours_A": {"Si": [1.8, 1.8], "Mo": [1.84, 1.84]}, "next_atom_beyond_those_A": 2.38, "Voronoi_volume_A3": 7.6, "Bader_charge_e": -0.62}, "over_the_lowest_form_eV": {"r²SCAN": 0.0}}], "main_hops": [{"hop": 1, "between_forms": ["A", "A"], "atoms_that_move_A": [["H", 3.2]], "H_at_the_top": {"neighbours_A": {"Si": [1.63, 1.63], "Mo": [1.71]}, "next_atom_beyond_those_A": 2.46, "Voronoi_volume_A3": 8.3, "Bader_charge_e": -0.8}, "top_over_its_two_ends_eV": {"r²SCAN": [0.36, 0.36]}, "top_over_the_lowest_form_eV": {"r²SCAN": 0.36}}], "lowest_route_in_any_direction": {"hops_in_a_repeat": 1, "repeat_A": 3.2, "highest_hop": 1}}], "structures": {"of": "H as an interstitial, at the interface, relaxed in r²SCAN", "cell_A": [[-4.5389, 7.8367, 0.0], [-9.0132, -7.8367, 0.0], [0.0, 0.0, 23.0665]], "interface_at_z_A": 11.53, "symbols": "Mo Si Si Mo Si Si Mo Si Si Ta Ta Ta Ta Ta Ta Ta Mo Si Si Mo Si Si Mo Si Si Ta Ta Ta Ta Ta Ta Ta Mo Si Si Mo Si Si Mo Si Si Mo Si Si Mo Si Si Mo Si Si Mo Si Si Mo Si Si Mo Si Si Mo Si Si Mo Si Si Mo Si Si Mo Si Si Mo Si Si Mo Si Si Ta Ta Ta Ta Ta Ta Ta Ta Ta Ta Ta Ta Ta Ta Ta Ta Ta Ta Ta Ta Ta Mo Si Si Mo Si Si Mo Si Si Mo Si Si Mo Si Si Mo Si Si Mo Si Si Mo Si Si Mo Si Si Mo Si Si Mo Si Si Mo Si Si Mo Si Si Mo Si Si Mo Si Si Ta Ta Ta Ta Ta Ta Ta Ta Ta Ta Ta Ta Ta Ta Ta Ta Ta Ta Ta Ta Ta H", "lowest_form_A": [[1.92, 5.04, 22.15], [4.13, 6.5, 22.04], [4.17, 3.78, 22.1], [4.14, 9.02, 22.21], [6.46, 10.2, 22.12], [6.4, 7.73, 22.12], [-0.3, 1.06, 22.21], [1.95, 2.39, 22.1], [-0.28, 3.59, 22.04], [5.0, 8.04, 19.82], [7.56, 7.0, 19.84], [-1.15, 2.05, 19.82], [-0.79, 4.87, 19.8], [1.75, 3.68, 19.73], [2.1, 6.41, 19.73], [4.64, 5.22, 19.8], [4.19, 1.12, 22.15], [6.4, 2.58, 22.04], [6.44, -0.14, 22.1], [6.42, 5.1, 22.21], [8.73, 6.28, 22.12], [8.67, 3.81, 22.12], [1.97, -2.85, 22.21], [4.22, -1.53, 22.1], [1.99, -0.33, 22.04], [7.27, 4.12, 19.82], [9.84, 3.08, 19.84], [1.12, -1.87, 19.82], [1.48, 0.95, 19.8], [4.02, -0.24, 19.73], [4.37, 2.49, 19.73], [6.91, 1.3, 19.8], [3.06, 3.09, 1.29], [3.04, 8.33, 1.32], [3.04, 5.72, 1.29], [5.3, 7.02, 1.32], [7.57, 8.31, 1.33], [5.3, 9.62, 1.33], [-1.44, 3.07, 1.32], [0.81, 4.37, 1.3], [0.81, 1.76, 1.32], [1.93, 5.05, 3.57], [4.19, 6.36, 3.58], [4.18, 3.73, 3.57], [4.17, 8.97, 3.58], [6.45, 10.28, 3.58], [6.43, 7.65, 3.58], [-0.31, 1.13, 3.58], [1.95, 2.44, 3.58], [-0.33, 3.73, 3.58], [3.07, 3.09, 5.84], [3.06, 8.32, 5.84], [3.05, 5.69, 5.84], [5.31, 7.01, 5.83], [7.58, 8.32, 5.84], [5.3, 9.61, 5.84], [-1.44, 3.09, 5.84], [0.82, 4.4, 5.84], [0.81, 1.78, 5.84], [1.94, 5.05, 8.13], [4.19, 6.38, 8.1], [4.19, 3.76, 8.12], [4.17, 8.98, 8.09], [6.44, 10.28, 8.09], [6.44, 7.66, 8.09], [-0.3, 1.12, 8.1], [1.96, 2.42, 8.12], [-0.31, 3.72, 8.1], [3.08, 3.09, 10.34], [3.01, 8.47, 10.45], [3.06, 5.74, 10.37], [5.3, 7.07, 10.28], [7.6, 8.26, 10.36], [5.27, 9.71, 10.38], [-1.42, 3.03, 10.28], [0.84, 4.35, 10.4], [0.87, 1.64, 10.44], [0.32, 2.9, 12.69], [0.58, 5.63, 12.77], [3.17, 4.45, 12.76], [3.48, 7.16, 12.68], [6.11, 6.09, 12.68], [6.44, 8.95, 12.65], [-0.02, 0.08, 12.67], [7.85, 9.8, 15.07], [-0.85, 4.77, 15.11], [1.73, 3.64, 15.1], [2.07, 6.43, 15.1], [4.66, 5.3, 15.1], [4.99, 8.1, 15.06], [7.56, 6.99, 15.09], [6.42, 8.96, 17.41], [8.99, 7.85, 17.43], [0.3, 2.82, 17.39], [0.61, 5.6, 17.4], [3.22, 4.48, 17.4], [3.54, 7.26, 17.39], [6.12, 6.15, 17.43], [5.33, -0.83, 1.29], [5.31, 4.41, 1.32], [5.32, 1.8, 1.29], [7.57, 3.1, 1.32], [9.84, 4.39, 1.33], [7.57, 5.7, 1.33], [0.83, -0.85, 1.32], [3.08, 0.46, 1.3], [3.08, -2.16, 1.32], [4.2, 1.13, 3.57], [6.46, 2.44, 3.57], [6.45, -0.19, 3.57], [6.44, 5.05, 3.58], [8.72, 6.36, 3.58], [8.7, 3.73, 3.58], [1.96, -2.79, 3.58], [4.22, -1.48, 3.58], [1.94, -0.18, 3.58], [5.34, -0.83, 5.84], [5.33, 4.4, 5.84], [5.32, 1.77, 5.84], [7.58, 3.09, 5.83], [9.86, 4.4, 5.84], [7.57, 5.7, 5.84], [0.83, -0.83, 5.84], [3.09, 0.48, 5.84], [3.08, -2.14, 5.84], [4.21, 1.13, 8.13], [6.46, 2.45, 8.09], [6.46, -0.16, 8.12], [6.44, 5.07, 8.09], [8.71, 6.36, 8.09], [8.72, 3.74, 8.07], [1.97, -2.8, 8.09], [4.22, -1.5, 8.13], [1.96, -0.2, 8.1], [5.35, -0.84, 10.34], [5.28, 4.54, 10.44], [5.34, 1.82, 10.38], [7.58, 3.15, 10.24], [9.88, 4.34, 10.34], [7.55, 5.79, 10.36], [0.85, -0.88, 10.28], [3.1, 0.44, 10.4], [3.14, -2.28, 10.45], [2.58, -1.02, 12.69], [2.85, 1.71, 12.77], [5.47, 12.76], [5.7, 3.26, 12.69], [8.41, 2.07, 12.71], [8.71, 5.06, 12.64], [2.24, -3.85, 12.67], [10.12, 5.89, 15.06], [1.43, 0.85, 15.11], [4.01, -0.28, 15.1], [4.34, 2.52, 15.1], [6.94, 1.38, 15.1], [7.25, 4.19, 15.08], [9.82, 3.07, 15.09], [8.69, 5.04, 17.4], [11.26, 3.93, 17.43], [2.56, -1.1, 17.39], [2.88, 1.68, 17.4], [5.49, 0.56, 17.4], [5.81, 3.34, 17.39], [8.4, 2.23, 17.43], [7.52, 3.6, 12.08]], "top_of_the_easiest_route_A": [[1.92, 5.04, 22.15], [4.13, 6.5, 22.04], [4.17, 3.78, 22.1], [4.14, 9.02, 22.21], [6.46, 10.2, 22.12], [6.4, 7.73, 22.12], [-0.3, 1.06, 22.21], [1.95, 2.39, 22.1], [-0.28, 3.59, 22.04], [5.0, 8.04, 19.82], [7.56, 7.0, 19.84], [-1.15, 2.05, 19.82], [-0.79, 4.87, 19.8], [1.75, 3.68, 19.73], [2.1, 6.41, 19.73], [4.64, 5.22, 19.8], [4.19, 1.12, 22.15], [6.4, 2.58, 22.04], [6.44, -0.14, 22.1], [6.42, 5.1, 22.21], [8.73, 6.28, 22.12], [8.67, 3.81, 22.12], [1.97, -2.85, 22.21], [4.22, -1.53, 22.1], [1.99, -0.33, 22.04], [7.27, 4.12, 19.82], [9.84, 3.08, 19.84], [1.12, -1.87, 19.82], [1.48, 0.95, 19.8], [4.02, -0.24, 19.73], [4.37, 2.49, 19.73], [6.91, 1.3, 19.8], [3.06, 3.09, 1.29], [3.04, 8.33, 1.32], [3.05, 5.72, 1.29], [5.3, 7.02, 1.32], [7.57, 8.31, 1.33], [5.3, 9.62, 1.33], [-1.44, 3.07, 1.32], [0.81, 4.37, 1.3], [0.82, 1.76, 1.32], [1.93, 5.05, 3.57], [4.19, 6.36, 3.57], [4.18, 3.73, 3.57], [4.18, 8.97, 3.58], [6.45, 10.28, 3.58], [6.43, 7.65, 3.58], [-0.31, 1.13, 3.58], [1.96, 2.44, 3.57], [-0.33, 3.74, 3.57], [3.07, 3.09, 5.84], [3.07, 8.32, 5.84], [3.05, 5.69, 5.84], [5.32, 7.01, 5.83], [7.59, 8.32, 5.84], [5.3, 9.61, 5.83], [-1.44, 3.09, 5.83], [0.83, 4.4, 5.84], [0.81, 1.78, 5.84], [1.94, 5.05, 8.13], [4.19, 6.38, 8.09], [4.2, 3.76, 8.12], [4.18, 8.99, 8.08], [6.44, 10.28, 8.09], [6.45, 7.66, 8.08], [-0.29, 1.12, 8.1], [1.96, 2.42, 8.12], [-0.3, 3.72, 8.1], [3.08, 3.09, 10.33], [3.03, 8.45, 10.42], [3.08, 5.74, 10.37], [5.31, 7.07, 10.27], [7.61, 8.25, 10.35], [5.28, 9.71, 10.39], [-1.41, 3.03, 10.28], [0.85, 4.36, 10.4], [0.87, 1.64, 10.45], [0.3, 2.89, 12.7], [0.56, 5.64, 12.78], [3.12, 4.46, 12.75], [3.47, 7.18, 12.68], [6.11, 6.07, 12.67], [6.46, 8.94, 12.65], [-0.02, 0.06, 12.67], [7.85, 9.8, 15.07], [-0.86, 4.77, 15.11], [1.72, 3.64, 15.11], [2.07, 6.44, 15.1], [4.65, 5.3, 15.1], [4.99, 8.09, 15.07], [7.55, 6.98, 15.09], [6.42, 8.95, 17.41], [8.99, 7.84, 17.43], [0.29, 2.81, 17.4], [0.6, 5.6, 17.4], [3.22, 4.48, 17.4], [3.53, 7.26, 17.39], [6.12, 6.14, 17.43], [5.33, -0.83, 1.29], [5.31, 4.41, 1.32], [5.32, 1.8, 1.29], [7.57, 3.1, 1.32], [9.84, 4.39, 1.33], [7.57, 5.7, 1.33], [0.83, -0.85, 1.32], [3.08, 0.46, 1.29], [3.08, -2.16, 1.32], [4.2, 1.13, 3.57], [6.46, 2.44, 3.57], [6.45, -0.18, 3.57], [6.45, 5.05, 3.58], [8.72, 6.36, 3.58], [8.7, 3.74, 3.57], [1.96, -2.79, 3.58], [4.23, -1.48, 3.57], [1.94, -0.18, 3.57], [5.34, -0.83, 5.84], [5.33, 4.4, 5.84], [5.32, 1.78, 5.84], [7.59, 3.09, 5.82], [9.86, 4.4, 5.83], [7.57, 5.7, 5.84], [0.83, -0.83, 5.83], [3.1, 0.48, 5.84], [3.08, -2.14, 5.84], [4.21, 1.13, 8.12], [6.46, 2.46, 8.08], [6.46, -0.16, 8.12], [6.45, 5.07, 8.09], [8.71, 6.36, 8.09], [8.73, 3.75, 8.05], [1.98, -2.8, 8.09], [4.23, -1.5, 8.13], [1.96, -0.2, 8.1], [5.36, -0.83, 10.34], [5.29, 4.54, 10.44], [5.32, 1.82, 10.36], [7.59, 3.15, 10.21], [9.88, 4.33, 10.35], [7.55, 5.78, 10.37], [0.86, -0.88, 10.28], [3.11, 0.43, 10.4], [3.14, -2.28, 10.45], [2.57, -1.02, 12.7], [2.83, 1.71, 12.78], [5.44, 12.76], [5.64, 3.29, 12.72], [8.46, 2.09, 12.75], [8.69, 5.03, 12.64], [2.24, -3.86, 12.68], [10.11, 5.88, 15.06], [1.42, 0.85, 15.11], [4.0, -0.28, 15.1], [4.32, 2.52, 15.11], [6.93, 1.38, 15.1], [7.24, 4.19, 15.05], [9.82, 3.06, 15.1], [8.69, 5.04, 17.4], [11.26, 3.93, 17.43], [2.56, -1.11, 17.39], [2.88, 1.68, 17.4], [5.49, 0.56, 17.4], [5.8, 3.34, 17.39], [8.39, 2.22, 17.43], [7.06, 2.68, 11.8]]}, "run_times": ["search for forms and paths on the learned potential PET-MAD (165 atoms): 2,009 s on 16 vCPUs (AMD EPYC).", "force constants on the learned potential PET-MAD, from which DFT's optimiser starts, 5 runs (165 atoms): 40 to 47 s each on 8 vCPUs (Intel Xeon).", "r²SCAN relaxations of forms, paths and saddles in the DFT code, 7 runs (165 atoms): 21 to 89 s each on one H100.", "search for forms and paths on the learned potential PET-MAD, 15 runs (82 to 165 atoms): 2 to 736 s each on 8 vCPUs (AMD EPYC, Intel Xeon).", "r²SCAN single point, with a search for lower electronic states, in the DFT code, 7 runs (164 to 433 atoms): 56 to 74 s each on one H100.", "PBEsol stresses of the perfect crystal, for its lattice, in the DFT code (3 atoms): 20 s on 16 vCPUs (AMD EPYC).", "PBEsol single point, with a search for lower electronic states, in the DFT code, 5 runs (164 to 433 atoms): 26 to 38 s each on one H100.", "RPBE stresses of the perfect crystal, for its lattice, in the DFT code (3 atoms): 19 s on 16 vCPUs (AMD EPYC).", "RPBE single point, with a search for lower electronic states, in the DFT code, 5 runs (164 to 433 atoms): 25 to 40 s each on one H100.", "r²SCAN relaxations of forms, paths and saddles in the DFT code, 8 runs (82 atoms): 152 to 846 s each on 8 vCPUs (AMD EPYC, Intel Xeon).", "r²SCAN single point, with a search for lower electronic states, in the DFT code, 4 runs (81 to 82 atoms): 311 to 457 s each on 8 vCPUs (AMD EPYC, AMD EPYC 9755, Intel Xeon).", "PBEsol single point, with a search for lower electronic states, in the DFT code, 4 runs (81 to 82 atoms): 178 to 336 s each on 8 vCPUs (AMD EPYC, AMD EPYC 9755, Intel Xeon).", "RPBE single point, with a search for lower electronic states, in the DFT code, 4 runs (81 to 82 atoms): 181 to 204 s each on 8 vCPUs (AMD EPYC, Intel Xeon).", "r²SCAN relaxation (82 atoms): 78 s on 8 vCPUs (AMD EPYC).", "rev-vdW-DF2 stresses of the perfect crystal, for its lattice, in the DFT code (3 atoms): 36 s on 16 vCPUs (Intel Xeon).", "rev-vdW-DF2 single point, with a search for lower electronic states, in the DFT code, 2 runs (81 to 82 atoms): 142 to 155 s each on 8 vCPUs (AMD EPYC).", "r²SCAN relaxation (433 atoms): 17 s on one H100.", "rev-vdW-DF2 single point, with a search for lower electronic states, in the DFT code, 2 runs (432 to 433 atoms): 31 to 55 s each on one H100."]}